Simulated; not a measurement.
{"series": "Adsorption of the disubstituted silanes, SiH2X2, on amorphous Al₂O₃ with 7.2 F per nm²", "what_changes": "the group X", "about": "These values are gathered from the members' own records, and the series may have further members that aren't given here. A pair of members is compared in the methods that have both. The methods disagree on it if two put it in opposite orders, each by more than any stated margin, and it's otherwise too close to tell if one is within that margin. Signs are counted likewise. A percentage is null where the mean size is within the margin. Agreement between methods doesn't show that they're right.", "quantities": [{"quantity": "adsorption energy, in eV", "methods_and_checks": ["Plane-wave PAW DFT, with one adsorbate in a periodic slab's cell. A learned potential proposed the poses, r²SCAN+rVV10 relaxed the best, and the other functionals took its lowest structure, which they relaxed again on metals and left as it was elsewhere, so another form may be lower in them. Each value is for the lowest structure found in which the adsorbate stays whole, counted from the clean slab and the free adsorbate, and is negative for binding. A member that reacted in every start, or in effect in its lowest structure, is missing. Reactions weren't searched for and no barrier was calculated, so a member with no remark on a lower product may be only metastable too. Members can also differ in their cell, as each one's coverage shows, and unlike surfaces in their slab's thickness and in how fully they're ended."], "members": [{"member": "SiH2Cl2", "note": "0.9 per nm²; Cl bonded to the surface's Al at 2.52 Å; counted from a metastable form of the clean slab; its class is unchecked against measurements", "r²SCAN+rVV10": -0.73, "rev-vdW-DF2": -0.65, "RPBE-D3": -0.62, "HSE06-D3": -0.8, "ωB97M-V": -0.77}, {"member": "SiH2I2", "note": "0.9 per nm²; I bonded to the surface's Al at 2.96 Å; counted from a metastable form of the clean slab; its class is unchecked against measurements", "r²SCAN+rVV10": -0.83, "rev-vdW-DF2": -0.75, "RPBE-D3": -0.81, "HSE06-D3": -1.08, "ωB97M-V": -0.89}, {"member": "SiH2(NEt2)2", "note": "0.5 per nm²; N bonded to the surface's Al at 2.02 Å; counted from a metastable form of the clean slab; its class is unchecked against measurements", "r²SCAN+rVV10": -1.88, "rev-vdW-DF2": -1.73, "RPBE-D3": -1.79, "HSE06-D3": -1.92, "ωB97M-V": -2.0}, {"member": "SiH2(NHtBu)2", "note": "0.5 per nm²; N bonded to the surface's Al at 2.01 Å, with 1 Al–O and 1 Al–F bonds of the slab opened; counted from a metastable form of the clean slab; its class is unchecked against measurements", "r²SCAN+rVV10": -1.98, "rev-vdW-DF2": -1.86, "RPBE-D3": -1.98, "HSE06-D3": -2.08, "ωB97M-V": -2.08}], "agreement": {"margin": 0.05, "all methods": {"on_each_member's_sign": {"agree": 4, "disagree": 0}, "on_each_pair's_order": {"agree": 6, "disagree": 0}}, "rev-vdW-DF2 against r²SCAN+rVV10": {"on_each_member's_sign": {"agree": 4, "disagree": 0}, "on_each_pair's_order": {"agree": 6, "disagree": 0}, "mean_difference": 0.107, "mean_absolute_difference_as_percent_of_the_mean_size": 7.9, "mean_absolute_difference_in_changes_between_members_as_percent_of_their_mean_size": 5.2}, "RPBE-D3 against r²SCAN+rVV10": {"on_each_member's_sign": {"agree": 4, "disagree": 0}, "on_each_pair's_order": {"agree": 6, "disagree": 0}, "mean_difference": 0.055, "mean_absolute_difference_as_percent_of_the_mean_size": 4.1, "mean_absolute_difference_in_changes_between_members_as_percent_of_their_mean_size": 8.3}, "HSE06-D3 against r²SCAN+rVV10": {"on_each_member's_sign": {"agree": 4, "disagree": 0}, "on_each_pair's_order": {"agree": 6, "disagree": 0}, "mean_difference": -0.115, "mean_absolute_difference_as_percent_of_the_mean_size": 8.5, "mean_absolute_difference_in_changes_between_members_as_percent_of_their_mean_size": 13.8}, "ωB97M-V against r²SCAN+rVV10": {"on_each_member's_sign": {"agree": 4, "disagree": 0}, "on_each_pair's_order": {"agree": 6, "disagree": 0}, "mean_difference": -0.08, "mean_absolute_difference_as_percent_of_the_mean_size": 5.9, "mean_absolute_difference_in_changes_between_members_as_percent_of_their_mean_size": 5.8}}}]}